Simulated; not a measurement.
{"material": "Pm-3m BaMoO₃(100) on P2₁/c SrNb₂O₆(011)", "family": "metals on semiconductors and insulators", "design": {"substrate": "SrNb2O6", "film": "BaMoO3", "fit": 1}, "method": "One abrupt interface between two stoichiometric slabs in vacuum, at 0 K, with the film strained to the substrate. Indices are on the axes of each space group's standard setting. Each crystal was relaxed beforehand in r²SCAN+rVV10 in VASP. The learned potential PET-MAD ranked its faces and endings, and with D3 chose the arrangement, and but for magnetic metals and some other magnets set the film's thinning and inner displacements and each slab's far face, which DFT holds as they are. r²SCAN+rVV10 in our DFT code (PAW, 480 eV, dipole correction) relaxed up to 6 Å on each side of the interface, and the same atoms of each slab alone, for up to three pairs of endings. The values are those of the pair with the highest work of separation less the cost of its two cuts, which is the potential's less what the bare slabs gain in DFT. Band edges are those of the unstrained bulk crystals in HSE06, plus any spin–orbit shift from r²SCAN in VASP, lined up by the atoms' potentials in each slab's middle, and followed to the interface along any field there.", "check_against_measurements": {"summary": "The barriers were compared with published measurements on 249 pairs, whatever face was measured and with a pair's two barriers related by its measured gap, and were 0.45 eV off for electrons and 0.53 for holes (root mean square), with the largest misses on wide gaps. Their differences between two substrates under one metal beat predicting none, though for electrons only narrowly without the gaps of over 5 eV, but those between two metals on one substrate didn't: they were 0.44 eV off against 0.38, though 70% of those measured at 0.2 eV or more had the right sign. The works were compared with those of 62 pairs, mostly from liquid drops on ceramics or glass and then raised by 28% (the median by which the solid metals' calculated surface energies exceed their liquids' measured surface tensions), and were 0.76 J/m² too high on average, most of all on nitrides, SiC and diamond, and their differences were worse than predicting none (1.04 against 0.54 J/m²). The dipole is unchecked. Where two metals' barriers were calculated to differ by 0.65 eV or more, the measured difference was typically a third of that, so a ranking of metals is the calculation's, and may not hold in real contacts. The 25 electron barriers that were calculated at 0.6 eV or less, with 1.5 eV or more for holes, were 0.5 eV too low on average. About a fifth of the library was added after this comparison: most of its magnets, ordered alloys and semimetals, every crystal of over 24 atoms, and those with Pr, Nd or a noble gas. Eleven electron barriers with those metals, seven of them Cr's, were then 0.77 eV off, or 0.43 without Cr on BN, which was 2.2 eV too low. Three more were stopped unfinished.", "properties": {"electron barrier": {"bar": "missed, with an error in a change of substrate of 0.63 eV, against a bar of 0.40 and 1.31 for predicting no change", "least_change_taken_as_resolved": "0.65 eV"}, "hole barrier": {"bar": "missed, with an error in a change of substrate of 0.80 eV, against a bar of 0.40 and 1.71 for predicting no change", "least_change_taken_as_resolved": "0.8 eV"}}, "failed": {"a barrier's change between two metals on one substrate": "an error of 0.44 eV, against a bar of 0.40 and 0.38 for predicting no change", "work of separation": "an error in a change of 1.04 J/m², against a bar of 0.45 and 0.54 for predicting no change"}}, "known_limit": "Against measurements of liquid metals on crystals with a gap, this method's works of separation did worse than predicting no change. They are those of ideal, clean faces, and can be many times the measured ones, above all on diamond, SiC and nitrides.", "warnings": ["Only those faces of SrNb₂O₆ that have small cells were tried, so it may have one of lower energy.", "Nothing tests how far the two crystals would react in time, or whether this interface could be grown. Other faces, endings or oxygen contents can give very different values."], "caution": "Some of these results are doubtful; see the notes after them.", "substrate": {"formula": "SrNb2O6", "space_group": "P2_1/c", "lattice_lengths_A": [7.688, 5.586, 11.003], "face": "(011)", "cells_in_the_ending": 1, "outer_planes_before_relaxing": "Sr, SrO₂ at 0.4 Å, O₃ at 1.2 Å, Nb₂O₅ at 1.6 Å (the cut goes through a plane of Sr₂, and leaves it partly filled, with Sr)", "on_the_relaxed_bare_face": "each element's outermost atom lies at a depth of 0.0 Å for Sr, 0.0 Å for O and 1.3 Å for Nb", "hse06_gap_eV": 4.51, "r2scan_rvv10_gap_without_spin_orbit_coupling_eV": 3.51, "spin_orbit_coupling_included": true, "bare_ionisation_energy_eV": 6.23, "bare_electron_affinity_eV": 1.72}, "film": {"formula": "BaMoO3", "space_group": "Pm-3m", "lattice_lengths_A": [4.03, 4.03, 4.03], "face": "(100)", "cells_in_the_ending": 1, "outer_planes_before_relaxing": "MoO₂, BaO at 2.0 Å", "on_the_relaxed_bare_face": "each element's outermost atom lies at a depth of 0.0 Å for O, 0.1 Å for Mo and 2.0 Å for Ba", "note": "The lattice lengths are the unstrained crystal's, and the bare levels the strained film's.", "bare_work_function_eV": 3.16}, "fit": "6 cells of BaMoO₃(100) on 1 of SrNb₂O₆(011), with [010] along [100], in 94.9 Å² and 234 atoms; the film is strained by +2.1% and −4.6% in the plane and +1.2% along its normal", "values": {"electron_barrier_eV": 1.19, "hole_barrier_eV": 3.32, "work_of_separation_J_per_m2": 1.61, "shortest_distance_across_A": 1.92, "interface_dipole_eV": 0.24}, "standard_errors": {"work_of_separation_J_per_m2": 0.05, "electron_barrier_eV": 0.07, "hole_barrier_eV": 0.07}, "definitions": {"electron_barrier_eV": "The substrate's conduction edge less the Fermi level.", "hole_barrier_eV": "The Fermi level less the substrate's valence edge.", "work_of_separation_J_per_m2": "The energy to part the interface into two relaxed slabs, with the film still strained.", "shortest_distance_across_A": "The shortest distance between an atom of the substrate and one of the film.", "interface_dipole_eV": "How far joining raises the film's levels against the substrate's, from where a common vacuum level puts them.", "standard_errors": "Rough allowances for tied endings, a field in a slab, charge in r²SCAN's bands or a semimetal's gap on the k-mesh. They aren't statistical, and leave out the method's own error."}, "search": ["the learned potential PET-MAD, with D3's dispersion, relaxed 32 placings of 4 pairs of endings, and has a work of separation of 1.66 J/m² for this one", "SrNb₂O₆ ends, before relaxing and in one cell of its face, in Sr, SrO₂ at 0.4 Å, O₃ at 1.2 Å, Nb₂O₅ at 1.6 Å (the cut goes through a plane of Sr₂, and leaves it partly filled, with Sr)", "BaMoO₃ ends, before relaxing and in one cell of its face, in MoO₂, BaO at 2.0 Å"], "other_endings": ["in the same DFT with SrNb₂O₆ ending in another arrangement of the same planes, which ranks 0.05 J/m² behind: electron barrier 1.05 eV, hole barrier 3.46 eV, dipole +0.24 eV and work of separation 1.51 J/m², with a bare ionisation energy of 6.38 eV for SrNb₂O₆ and Mo–O nearest across (its joined cell's furthest atom, of Sr, moved 1.31 Å; less sure, for a rearranged joined cell and an unsettled relaxation)", "in the same DFT with BaMoO₃ ending in BaO, MoO₂ at 2.0 Å, which ranks 0.78 J/m² behind: electron barrier 0.31 eV, hole barrier 4.20 eV, dipole −0.35 eV and work of separation 0.82 J/m², with a bare work function of 1.68 eV for BaMoO₃ and O–Sr nearest across (its joined cell's furthest atom, of Ba, moved 1.00 Å; less sure, for charge in r²SCAN's own bands)", "another pair of endings ties with the first, in this ranking or in the potential's alone, so its values could have come first"], "bonding": "shortest distance across 1.92 Å (Mo–O, the film's atom first); contacts within 1.17 times their covalent radii and 0.7 Å of both atoms' shortest: Mo–O 6.3 per nm² at 1.92–2.16 Å, O–Nb 2.1 per nm² at 2.13–2.15 Å, O–Sr 8.4 per nm² at 2.54–2.90 Å, Mo–Nb 2.1 per nm² at 2.72–2.73 Å", "structure": {"cell_A": [[7.688, 0.0, 0.0], [0.068, 12.339, 0.0], [0.0, 0.0, 44.8]], "symbols": "Sr O Sr O O O O O O O Nb Nb O O Nb O Nb O O Nb O Nb O O Nb Nb O O O O O O O Sr O Sr Sr O Sr O O O O O O O Nb Nb O O Nb O Nb O O Nb O Nb O O Nb Nb O O O O O O O Sr O Sr Sr O Sr O O O O O O O Nb Nb O O Nb O Nb O O Nb O Nb O O Nb Nb O O O O O O O Sr O Sr Sr O Sr O O O O O O O Nb Nb O O Nb O Nb O O Nb O Nb O O Nb Nb O O O O O O O Sr O Sr Ba O Mo O O Ba O Mo O O Ba O Mo O O Ba O Mo O O Ba O Mo O O Ba O Mo O O Ba O Mo O O Ba O Mo O O Ba O Mo O O Ba O Mo O O Ba O Mo O O Ba O Mo O O Ba O Mo O O Ba O Mo O O Ba O Mo O O Ba O Mo O O Ba O Mo O O Ba O Mo O O", "substrate_atoms": 144, "positions_from_the_learned_potential_A": [[5.85, 2.68, 7.0], [3.55, 5.99, 7.05], [2.01, 7.87, 7.25], [0.46, 6.0, 7.06], [2.01, 10.56, 7.58], [3.73, 3.17, 7.92], [0.28, 3.16, 7.92], [4.09, 8.85, 8.22], [7.63, 8.85, 8.21], [5.85, 4.81, 8.3], [3.85, 10.94, 8.33], [0.13, 10.93, 8.32], [0.28, 0.42, 8.3], [3.63, 0.42, 8.32], [0.15, 4.99, 8.49], [5.85, 11.01, 8.03], [3.85, 4.99, 8.48], [5.82, 1.79, 9.15], [2.0, 5.1, 9.22], [3.98, 2.01, 9.7], [2.0, 8.2, 9.81], [0.13, 2.01, 9.7], [4.33, 6.47, 9.93], [7.38, 6.47, 9.94], [0.08, 8.27, 10.03], [4.06, 8.28, 10.04], [2.0, 2.02, 10.02], [0.32, 10.61, 10.11], [3.69, 10.61, 10.11], [7.53, 3.7, 10.44], [4.15, 3.71, 10.45], [5.86, 8.84, 10.44], [7.38, 0.97, 11.27], [5.86, 11.29, 11.34], [4.26, 0.98, 11.29], [5.85, 5.15, 11.6], [1.99, 4.25, 11.63], [3.56, 8.54, 12.0], [2.01, 10.64, 12.04], [0.42, 8.55, 12.01], [1.95, 0.75, 12.77], [3.65, 5.72, 12.9], [0.33, 5.72, 12.9], [4.2, 11.38, 13.16], [7.53, 11.38, 13.16], [5.83, 7.37, 13.23], [3.71, 1.16, 13.24], [7.64, 1.19, 13.27], [0.43, 3.02, 13.36], [3.5, 3.03, 13.39], [7.68, 7.5, 13.54], [5.8, 1.37, 13.56], [3.75, 7.51, 13.58], [5.84, 4.39, 14.06], [1.98, 7.64, 14.19], [4.08, 4.53, 14.66], [2.03, 10.66, 14.69], [0.15, 4.53, 14.71], [4.32, 9.01, 14.86], [7.39, 9.01, 14.89], [0.18, 10.84, 14.98], [4.11, 10.87, 15.01], [1.99, 4.66, 15.02], [0.3, 0.66, 15.08], [3.62, 0.66, 15.09], [7.49, 6.31, 15.34], [4.17, 6.32, 15.35], [5.88, 11.28, 15.48], [7.36, 3.52, 16.24], [5.8, 1.4, 16.25], [4.29, 3.55, 16.26], [5.84, 7.75, 16.6], [1.99, 6.81, 16.63], [3.54, 11.02, 16.97], [1.95, 0.82, 16.98], [0.46, 11.04, 16.99], [1.95, 3.28, 17.75], [3.65, 8.24, 17.88], [0.33, 8.25, 17.88], [4.14, 1.57, 18.14], [7.46, 1.57, 18.14], [5.83, 9.9, 18.21], [3.71, 3.69, 18.22], [7.64, 3.72, 18.25], [0.43, 5.55, 18.34], [3.5, 5.56, 18.37], [7.68, 10.03, 18.52], [5.8, 3.9, 18.54], [3.75, 10.04, 18.56], [5.84, 6.92, 19.04], [1.98, 10.17, 19.17], [4.08, 7.06, 19.64], [1.96, 0.85, 19.67], [0.15, 7.06, 19.69], [4.32, 11.53, 19.84], [7.39, 11.54, 19.87], [0.11, 1.03, 19.96], [4.04, 1.06, 19.99], [1.99, 7.19, 20.0], [0.3, 3.19, 20.06], [3.62, 3.19, 20.07], [7.49, 8.84, 20.32], [4.17, 8.85, 20.33], [5.81, 1.47, 20.46], [7.41, 6.0, 21.27], [5.81, 3.77, 21.36], [4.24, 6.02, 21.28], [5.84, 10.38, 21.33], [1.99, 9.41, 21.5], [3.54, 1.34, 21.92], [1.96, 3.28, 22.04], [0.34, 1.35, 21.95], [1.97, 5.73, 22.96], [3.85, 11.07, 22.6], [0.12, 11.07, 22.62], [4.1, 4.08, 23.36], [7.56, 4.1, 23.38], [5.77, 0.93, 23.44], [3.82, 6.07, 23.24], [7.69, 6.09, 23.21], [0.41, 7.98, 23.23], [3.57, 7.98, 23.22], [7.62, 0.54, 23.67], [5.82, 6.35, 23.5], [3.85, 0.51, 23.64], [5.84, 9.36, 23.74], [1.94, 0.6, 23.96], [3.95, 9.75, 24.09], [1.99, 3.59, 25.12], [7.73, 9.76, 24.08], [3.9, 1.64, 25.48], [7.69, 1.64, 25.48], [0.17, 3.77, 25.42], [4.03, 3.73, 25.4], [1.99, 9.92, 24.15], [0.09, 5.82, 25.4], [3.86, 5.81, 25.37], [7.46, 11.49, 24.98], [4.23, 11.48, 24.97], [5.85, 3.67, 25.46], [7.69, 9.16, 25.89], [5.83, 7.45, 25.77], [3.98, 9.16, 25.89], [2.0, 11.58, 26.01], [5.86, 11.61, 37.75], [0.08, 9.55, 37.8], [0.08, 9.55, 35.77], [5.84, 9.55, 35.77], [0.09, 11.61, 35.8], [5.85, 11.61, 33.72], [0.08, 9.56, 33.71], [0.08, 9.56, 31.72], [5.84, 9.55, 31.73], [0.09, 11.63, 31.71], [5.85, 11.66, 29.62], [0.09, 9.58, 29.76], [0.06, 9.54, 27.77], [5.84, 9.54, 27.82], [0.1, 11.59, 27.71], [5.84, 7.5, 37.75], [0.06, 5.44, 37.8], [0.06, 5.44, 35.77], [5.82, 5.44, 35.77], [0.07, 7.5, 35.8], [5.83, 7.49, 33.72], [0.06, 5.44, 33.71], [0.06, 5.41, 31.69], [5.82, 5.42, 31.69], [0.08, 7.48, 31.71], [5.83, 7.43, 29.7], [0.07, 5.39, 29.65], [0.1, 5.52, 27.51], [5.83, 5.52, 27.54], [7.72, 7.53, 27.83], [5.81, 3.38, 37.75], [0.03, 1.32, 37.8], [0.03, 1.33, 35.77], [5.8, 1.33, 35.77], [0.05, 3.38, 35.8], [5.81, 3.38, 33.72], [0.03, 1.33, 33.71], [0.03, 1.36, 31.67], [5.8, 1.35, 31.67], [0.04, 3.38, 31.68], [5.81, 3.4, 29.48], [0.02, 1.35, 29.61], [7.69, 1.29, 27.51], [5.79, 1.29, 27.57], [0.08, 3.4, 27.48], [2.01, 11.61, 37.75], [3.92, 9.55, 37.8], [3.92, 9.55, 35.77], [2.0, 9.55, 35.77], [3.94, 11.61, 35.8], [2.01, 11.61, 33.72], [3.92, 9.56, 33.71], [3.92, 9.55, 31.72], [2.0, 9.56, 31.73], [3.94, 11.63, 31.71], [2.01, 11.66, 29.69], [3.91, 9.58, 29.76], [3.93, 9.53, 27.77], [2.0, 9.58, 27.77], [3.92, 11.59, 27.7], [1.99, 7.5, 37.75], [3.9, 5.44, 37.8], [3.9, 5.44, 35.77], [1.98, 5.44, 35.77], [3.91, 7.5, 35.8], [1.99, 7.49, 33.72], [3.9, 5.44, 33.71], [3.9, 5.41, 31.68], [1.98, 5.42, 31.69], [3.9, 7.48, 31.72], [1.99, 7.45, 29.65], [3.9, 5.39, 29.64], [3.87, 5.52, 27.51], [1.99, 5.51, 27.55], [3.96, 7.53, 27.82], [1.97, 3.38, 37.75], [3.88, 1.32, 37.8], [3.88, 1.33, 35.77], [1.95, 1.33, 35.77], [3.89, 3.38, 35.8], [1.96, 3.38, 33.72], [3.88, 1.33, 33.71], [3.88, 1.35, 31.67], [1.95, 1.35, 31.68], [3.89, 3.38, 31.67], [1.97, 3.37, 29.5], [3.88, 1.35, 29.61], [3.9, 1.29, 27.51], [1.95, 1.27, 27.57], [3.85, 3.39, 27.49]], "relaxed_positions_A": [[5.85, 2.68, 7.0], [3.55, 5.99, 7.05], [2.01, 7.87, 7.25], [0.46, 6.0, 7.06], [2.01, 10.56, 7.58], [3.73, 3.17, 7.92], [0.28, 3.16, 7.92], [4.09, 8.85, 8.22], [7.63, 8.85, 8.21], [5.85, 4.81, 8.3], [3.85, 10.94, 8.33], [0.13, 10.93, 8.32], [0.28, 0.42, 8.3], [3.63, 0.42, 8.32], [0.15, 4.99, 8.49], [5.85, 11.01, 8.03], [3.85, 4.99, 8.48], [5.82, 1.79, 9.15], [2.0, 5.1, 9.22], [3.98, 2.01, 9.7], [2.0, 8.2, 9.81], [0.13, 2.01, 9.7], [4.33, 6.47, 9.93], [7.38, 6.47, 9.94], [0.08, 8.27, 10.03], [4.06, 8.28, 10.04], [2.0, 2.02, 10.02], [0.32, 10.61, 10.11], [3.69, 10.61, 10.11], [7.53, 3.7, 10.44], [4.15, 3.71, 10.45], [5.86, 8.84, 10.44], [7.38, 0.97, 11.27], [5.86, 11.29, 11.34], [4.26, 0.98, 11.29], [5.85, 5.15, 11.6], [1.99, 4.25, 11.63], [3.56, 8.54, 12.0], [2.01, 10.64, 12.04], [0.42, 8.55, 12.01], [1.95, 0.75, 12.77], [3.65, 5.72, 12.9], [0.33, 5.72, 12.9], [4.2, 11.38, 13.16], [7.53, 11.38, 13.16], [5.83, 7.37, 13.23], [3.71, 1.16, 13.24], [7.64, 1.19, 13.27], [0.43, 3.02, 13.36], [3.5, 3.03, 13.39], [7.68, 7.5, 13.54], [5.8, 1.37, 13.56], [3.75, 7.51, 13.58], [5.84, 4.39, 14.06], [1.98, 7.64, 14.19], [4.08, 4.53, 14.66], [2.03, 10.66, 14.69], [0.15, 4.53, 14.71], [4.32, 9.01, 14.86], [7.39, 9.01, 14.89], [0.18, 10.84, 14.98], [4.11, 10.87, 15.01], [1.99, 4.66, 15.02], [0.3, 0.66, 15.08], [3.62, 0.66, 15.09], [7.49, 6.31, 15.34], [4.17, 6.32, 15.35], [5.88, 11.28, 15.48], [7.36, 3.52, 16.24], [5.8, 1.4, 16.25], [4.29, 3.55, 16.26], [5.84, 7.75, 16.6], [1.99, 6.81, 16.63], [3.54, 11.02, 16.97], [1.95, 0.82, 16.98], [0.46, 11.04, 16.99], [1.95, 3.28, 17.75], [3.65, 8.24, 17.88], [0.33, 8.25, 17.88], [4.14, 1.57, 18.14], [7.46, 1.57, 18.14], [5.83, 9.9, 18.21], [3.71, 3.69, 18.22], [7.64, 3.72, 18.25], [0.43, 5.55, 18.34], [3.5, 5.56, 18.37], [7.68, 10.03, 18.52], [5.8, 3.9, 18.54], [3.75, 10.04, 18.56], [5.84, 6.92, 19.04], [1.98, 10.17, 19.17], [4.08, 7.06, 19.64], [1.96, 0.85, 19.67], [0.15, 7.06, 19.69], [4.32, 11.53, 19.84], [7.39, 11.54, 19.87], [0.11, 1.03, 19.96], [4.04, 1.06, 19.99], [1.99, 7.19, 20.0], [0.3, 3.19, 20.06], [3.62, 3.19, 20.07], [7.49, 8.84, 20.32], [4.17, 8.85, 20.33], [5.81, 1.47, 20.46], [7.44, 6.04, 21.27], [5.82, 3.78, 21.41], [4.24, 6.05, 21.27], [5.83, 10.37, 21.33], [1.98, 9.39, 21.49], [3.54, 1.36, 21.91], [1.97, 3.35, 21.99], [0.35, 1.38, 21.93], [1.98, 5.77, 22.99], [3.87, 11.12, 22.6], [0.09, 11.14, 22.61], [4.06, 4.09, 23.37], [7.56, 4.09, 23.37], [5.77, 1.04, 23.44], [3.91, 6.1, 23.3], [7.8, 6.11, 23.29], [0.39, 8.03, 23.21], [3.57, 8.02, 23.2], [7.62, 0.6, 23.66], [5.82, 6.36, 23.5], [3.87, 0.57, 23.65], [5.83, 9.39, 23.74], [1.94, 0.68, 23.96], [3.93, 9.78, 24.05], [1.96, 3.71, 25.26], [7.72, 9.81, 24.06], [3.92, 1.7, 25.48], [7.68, 1.7, 25.47], [-0.01, 3.8, 25.41], [3.86, 3.8, 25.42], [1.98, 9.98, 24.12], [0.11, 5.92, 25.35], [3.84, 5.92, 25.35], [7.46, 11.55, 24.97], [4.22, 11.54, 24.95], [5.8, 3.79, 25.5], [7.69, 9.23, 25.86], [5.83, 7.53, 25.77], [3.96, 9.23, 25.86], [1.99, 11.63, 26.0], [5.85, 11.65, 37.71], [0.07, 9.6, 37.77], [0.07, 9.6, 35.73], [5.84, 9.6, 35.74], [0.08, 11.65, 35.77], [5.84, 11.65, 33.68], [0.07, 9.6, 33.68], [0.07, 9.61, 31.69], [5.83, 9.6, 31.7], [0.08, 11.68, 31.68], [5.85, 11.71, 29.6], [0.08, 9.64, 29.74], [0.06, 9.59, 27.75], [5.83, 9.59, 27.81], [0.09, 11.66, 27.67], [5.83, 7.54, 37.71], [0.05, 5.48, 37.77], [0.05, 5.49, 35.73], [5.81, 5.49, 35.74], [0.06, 7.54, 35.77], [5.82, 7.54, 33.68], [0.05, 5.49, 33.68], [0.05, 5.46, 31.67], [5.81, 5.47, 31.68], [0.06, 7.53, 31.69], [5.82, 7.48, 29.68], [0.05, 5.44, 29.65], [0.08, 5.57, 27.49], [5.81, 5.6, 27.54], [7.71, 7.58, 27.8], [5.8, 3.43, 37.71], [0.02, 1.37, 37.77], [0.02, 1.37, 35.73], [5.79, 1.37, 35.74], [0.04, 3.43, 35.77], [5.8, 3.43, 33.68], [0.02, 1.38, 33.68], [0.02, 1.4, 31.64], [5.79, 1.4, 31.65], [0.03, 3.43, 31.66], [5.8, 3.47, 29.47], [0.02, 1.38, 29.61], [7.68, 1.35, 27.51], [5.79, 1.35, 27.57], [0.06, 3.44, 27.53], [2.0, 11.65, 37.71], [3.91, 9.6, 37.77], [3.91, 9.6, 35.73], [1.99, 9.6, 35.74], [3.93, 11.65, 35.77], [2.0, 11.65, 33.68], [3.91, 9.6, 33.68], [3.91, 9.61, 31.69], [1.99, 9.61, 31.71], [3.93, 11.68, 31.68], [2.0, 11.71, 29.67], [3.9, 9.64, 29.74], [3.92, 9.59, 27.75], [1.99, 9.64, 27.75], [3.92, 11.66, 27.66], [1.98, 7.54, 37.71], [3.89, 5.48, 37.77], [3.89, 5.49, 35.73], [1.97, 5.49, 35.74], [3.9, 7.54, 35.77], [1.98, 7.54, 33.68], [3.89, 5.49, 33.68], [3.89, 5.46, 31.67], [1.97, 5.46, 31.68], [3.9, 7.53, 31.69], [1.98, 7.49, 29.61], [3.89, 5.44, 29.64], [3.86, 5.57, 27.48], [1.97, 5.55, 27.55], [3.94, 7.58, 27.8], [1.96, 3.43, 37.71], [3.87, 1.37, 37.77], [3.87, 1.37, 35.73], [1.95, 1.37, 35.74], [3.88, 3.43, 35.77], [1.95, 3.43, 33.68], [3.87, 1.38, 33.68], [3.87, 1.4, 31.64], [1.95, 1.4, 31.65], [3.88, 3.43, 31.66], [1.96, 3.44, 29.48], [3.87, 1.38, 29.61], [3.9, 1.34, 27.5], [1.95, 1.33, 27.55], [3.86, 3.44, 27.52]], "largest_force_eV_per_A": 0.106}, "notes_on_the_results": {"warnings": ["SrNb₂O₆'s bare levels, and so the dipole, are those of its partly filled plane, and may be far from a real surface's. So may the line-up, where the crystals hardly bond.", "Relaxation hadn't settled in the joined cell (0.11 eV/Å)."]}, "run_times": ["structure search with the learned potential PET-MAD and D3 (234 atoms): 772 s on 16 vCPUs (AMD EPYC).", "r²SCAN+rVV10 potentials and edges of a bulk crystal in our DFT code (36 atoms): 17 s on 16 vCPUs (AMD EPYC).", "HSE06 band edges of a bulk crystal in our DFT code (36 atoms): 12 s on 60 vCPUs (AMD EPYC).", "r²SCAN+rVV10 relaxation of a slab in our DFT code, 8 runs (90 to 234 atoms): 776 to 6,300 s each on 16 vCPUs (Intel Xeon).", "r²SCAN+rVV10 single point of a slab in our DFT code, 2 runs (234 atoms): 1,324 to 1,852 s each on 60 vCPUs (Intel Xeon).", "r²SCAN+rVV10 relaxation of a slab in our DFT code, 3 runs (144 to 234 atoms): 271 to 1,132 s each on 16 vCPUs (Intel Xeon).", "r²SCAN+rVV10 single point of a slab in our DFT code, 2 runs (144 atoms): 284 to 315 s each on 16 vCPUs (Intel Xeon).", "r²SCAN+rVV10 single point of a slab in our DFT code, 2 runs (90 atoms): 359 to 602 s each on 16 vCPUs (Intel Xeon).", "r²SCAN+rVV10 single point of a slab in our DFT code (234 atoms): 388 s on 60 vCPUs (AMD EPYC)."]}